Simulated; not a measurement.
{"material": "P-4m2 InGaAs₂(100) [zincblende (110)] on I-42d SiO₂(100)", "family": "junctions of semiconductors and insulators", "design": {"substrate": "SiO2 I-42d", "film": "InGaAs2", "fit": 1}, "method": "One abrupt interface between two stoichiometric slabs in vacuum, at 0 K, with the film strained to the substrate. Indices are on the axes of each space group's standard setting. Each crystal was relaxed beforehand in r²SCAN+rVV10 in VASP. The learned potential PET-MAD ranked its faces and endings, and with D3 chose the arrangement, and but for magnetic metals and some other magnets set the film's thinning and inner displacements and each slab's far face, which DFT holds as they are. r²SCAN+rVV10 in our DFT code (PAW, 480 eV, dipole correction) relaxed up to 6 Å on each side of the interface, and the same atoms of each slab alone, for up to three pairs of endings. The values are those of the pair with the highest work of separation less the cost of its two cuts, which is the potential's less what the bare slabs gain in DFT. That pair's bare substrate is then looked up in a table, made once beforehand, of the slabs that this library's calculations relaxed for the same cut of that face. The lowest in the same cell and on the same k-mesh is taken, unless one on another mesh, or in a smaller cell that tiles this one, is clearly lower. Any with more paired anions is passed over. The table's slab is run as it stands, in this cell and on this k-mesh, and here it's 1.08 J/m² lower than the search's own. So the work of separation, the substrate's bare levels and the dipole are that slab's. The bare film is the search's own, and may not be its lowest. The film is then joined to that slab again, as it is wherever under 0.5 J/m² of work is left. On that build the new cell ends 0.30 J/m² above the first, so the first is reported, with none of its values from that build. The field that carries the joined cell's band edges to the interface is still fitted with the search's own slab. Band edges are those of the unstrained bulk crystals in HSE06, plus any spin–orbit shift, lined up by the atoms' potentials in each slab's middle, and followed to the interface along any field there. The spin–orbit shifts of InGaAs₂ are from r²SCAN in VASP.", "check_against_measurements": {"summary": "The valence offsets were compared with published measurements on 103 pairs, whatever face was measured, and the conduction offsets on 40, many of them derived from measured gaps. They were 0.91 and 0.93 eV off (root mean square). Half of the valence offsets were within 0.38 eV, but 19 missed by over 1 eV, and the worst by 3.9 eV. Sorted afterwards, those with a face that is said to be made neutral by a partly filled plane, or with a warning of a field, did no better than predicting no change, and those with a gap of over 6 eV were about 1.2 eV off. The work and the dipole are unchecked. About a fifth of the library was added after this comparison: most of its magnets, ordered alloys and semimetals, every crystal of over 24 atoms, and those with Pr, Nd or a noble gas.", "properties": {"valence offset": {"bar": "missed, with a mean error in a change of 0.92 eV, against a bar of 0.35 and 1.76 for predicting no change", "least_change_taken_as_resolved": "0.95 eV"}, "conduction offset": {"bar": "missed, with a mean error in a change of 0.70 eV, against a bar of 0.35 and 1.42 for predicting no change", "least_change_taken_as_resolved": "0.95 eV"}}}, "known_limit": "Our DFT code often warns that a k-mesh, which is shifted off Γ, lacks the crystal's symmetry. For 107 bulk crystals with that warning, the HSE06 gaps were within 0.1 eV of VASP's. Its effect on the slabs is untested.", "warnings": ["Under this face, InGaAs₂'s ordered cell has planes with unlike shares of In and Ga, where a random alloy's are alike. So its bare levels and the values belong to this ordering and ending, and needn't be the alloy's.", "InGaAs₂ is a small ordered cell, which stands for a crystal whose mixed atoms are usually disordered. Its gap and band edges may differ from a random one's by a few tenths of an eV.", "Nothing tests how far the two crystals would react in time, or whether this interface could be grown. Other faces, endings or oxygen contents can give very different values."], "caution": "Some of these results are doubtful; see the notes after them.", "substrate": {"formula": "SiO2", "space_group": "I-42d", "lattice_lengths_A": [4.886, 4.886, 7.298], "face": "(100)", "cells_in_the_ending": 1, "outer_planes_before_relaxing": "O, O at 0.7 Å, Si₂ at 1.2 Å, O at 1.7 Å (the cut goes through a plane of O₂, and leaves it partly filled, with O)", "on_the_relaxed_bare_face": "each element's outermost atom lies at a depth of 0.0 Å for O and 1.0 Å for Si", "hse06_gap_eV": 7.83, "r2scan_rvv10_gap_without_spin_orbit_coupling_eV": 6.53, "spin_orbit_coupling_included": false, "bare_ionisation_energy_eV": 9.79, "bare_electron_affinity_eV": 1.96}, "film": {"formula": "InGaAs2", "space_group": "P-4m2", "lattice_lengths_A": [4.129, 4.129, 5.929], "face": "(100)", "cells_in_the_ending": 1, "outer_planes_before_relaxing": "InAs, GaAs at 2.1 Å", "on_the_relaxed_bare_face": "each element's outermost atom lies at a depth of 0.0 Å for As, 0.6 Å for In and 2.2 Å for Ga", "note": "The lattice lengths are the unstrained crystal's, and the bare levels the strained film's.", "hse06_gap_eV": 0.56, "r2scan_rvv10_gap_without_spin_orbit_coupling_eV": 0.33, "spin_orbit_coupling_included": true, "bare_ionisation_energy_eV": 4.89, "bare_electron_affinity_eV": 4.33}, "fit": "3 cells of InGaAs₂(100) on 2 of SiO₂(100), with [011] along [001], in 71.3 Å² and 168 atoms; the film is strained by +1.1% and −4.0% in the plane and +1.1% along its normal", "values": {"valence_offset_eV": 4.5, "conduction_offset_eV": -2.77, "work_of_separation_J_per_m2": 0.48, "shortest_distance_across_A": 1.86, "interface_dipole_eV": -0.38, "alignment": "straddling (type I), with the lower conduction edge in InGaAs₂ and the higher valence edge in InGaAs₂"}, "standard_errors": {}, "definitions": {"valence_offset_eV": "The film's valence edge less the substrate's.", "conduction_offset_eV": "The film's conduction edge less the substrate's.", "work_of_separation_J_per_m2": "The energy to part the interface into two relaxed slabs, with the film still strained.", "shortest_distance_across_A": "The shortest distance between an atom of the substrate and one of the film.", "interface_dipole_eV": "How far joining raises the film's levels against the substrate's, from where a common vacuum level puts them."}, "search": ["the learned potential PET-MAD, with D3's dispersion, relaxed 64 placings of 2 pairs of endings, and has a work of separation of 1.49 J/m² for this one, against its own bare slabs", "SiO₂ ends, before relaxing and in one cell of its face, in O, O at 0.7 Å, Si₂ at 1.2 Å, O at 1.7 Å (the cut goes through a plane of O₂, and leaves it partly filled, with O)", "InGaAs₂ ends, before relaxing and in one cell of its face, in InAs, GaAs at 2.1 Å", "InGaAs₂'s indices are on its ordered cell's axes, and its (100) is the (110) face of its parent zincblende"], "other_endings": ["with InGaAs₂ ending in GaAs, InAs at 2.1 Å, the search's own cells rank 0.10 J/m² behind in the same DFT, and that pair was taken no further"], "bonding": "shortest distance across 1.86 Å (As–O, the film's atom first); contacts within 1.17 times their covalent radii and 0.7 Å of both atoms' shortest: As–O 1.4 per nm² at 1.86 Å, In–O 2.8 per nm² at 2.18–2.40 Å, As–Si 1.4 per nm² at 2.34 Å, In–Si 1.4 per nm² at 2.65 Å", "structure": {"cell_A": [[0.0, 7.298, 0.0], [-9.771, 0.0, 0.0], [0.0, 0.0, 57.6]], "symbols": "O O Si Si O O O O Si Si O O O O Si Si O O O O Si Si O O O O Si Si O O O O Si Si O O O O Si Si O O O O Si Si O O O O Si Si O O O O Si Si O O O O Si Si O O O O Si Si O O O O Si Si O O O O Si Si O O O O Si Si O O O O Si Si O O Ga As In As Ga As In As Ga As In As Ga As In As Ga As In As Ga As In As Ga As In As Ga As In As Ga As In As Ga As In As Ga As In As Ga As In As Ga As In As Ga As In As Ga As In As Ga As In As Ga As In As Ga As In As", "substrate_atoms": 96, "positions_from_the_learned_potential_A": [[-0.8, 0.76, 6.89], [-3.82, 2.74, 7.57], [-5.05, 1.63, 7.95], [-2.72, 3.28, 8.53], [-1.26, 2.75, 8.68], [-3.02, 4.59, 9.35], [-4.34, 1.02, 9.33], [-1.14, 6.36, 10.01], [-2.4, 5.53, 10.56], [-9.73, 0.05, 10.52], [-3.59, 6.47, 11.05], [-0.53, 0.91, 11.76], [-1.92, 4.55, 11.75], [-3.66, 2.74, 12.46], [-0.0, 1.82, 12.98], [-2.44, 3.65, 12.98], [-1.22, 2.74, 13.51], [-2.97, 4.56, 14.2], [-4.36, 0.91, 14.2], [-1.22, 6.39, 14.9], [-2.44, 5.47, 15.43], [-4.89, 0.0, 15.43], [-3.66, 6.39, 15.95], [-0.53, 0.91, 16.65], [-1.92, 4.56, 16.65], [-3.66, 2.74, 17.34], [-0.0, 1.82, 17.87], [-2.44, 3.65, 17.87], [-1.22, 2.74, 18.4], [-2.97, 4.56, 19.09], [-4.36, 0.91, 19.09], [-1.22, 6.39, 19.78], [-2.44, 5.47, 20.31], [-4.89, 0.0, 20.31], [-3.67, 6.38, 20.85], [-0.54, 0.85, 21.59], [-1.92, 4.54, 21.52], [-3.51, 2.64, 22.46], [-9.69, 1.8, 22.74], [-2.33, 3.68, 22.81], [-1.03, 2.85, 23.27], [-2.77, 4.68, 24.0], [-4.54, 0.8, 24.06], [-1.55, 6.96, 24.71], [-2.47, 5.72, 25.2], [-5.24, 7.21, 25.21], [-3.95, 6.29, 25.74], [-1.82, 5.07, 26.51], [-5.68, 0.76, 6.89], [-8.7, 2.74, 7.57], [-0.17, 1.63, 7.95], [-7.6, 3.28, 8.53], [-6.15, 2.75, 8.68], [-7.91, 4.59, 9.35], [-9.23, 1.02, 9.33], [-6.03, 6.36, 10.01], [-7.28, 5.53, 10.56], [-4.84, 0.05, 10.52], [-8.48, 6.47, 11.05], [-5.41, 0.91, 11.76], [-6.8, 4.55, 11.75], [-8.55, 2.74, 12.46], [-4.89, 1.82, 12.98], [-7.33, 3.65, 12.98], [-6.11, 2.74, 13.51], [-7.86, 4.56, 14.2], [-9.24, 0.91, 14.2], [-6.11, 6.39, 14.9], [-7.33, 5.47, 15.43], [0.0, 0.0, 15.43], [-8.55, 6.39, 15.95], [-5.41, 0.91, 16.65], [-6.8, 4.56, 16.65], [-8.55, 2.74, 17.34], [-4.89, 1.82, 17.87], [-7.33, 3.65, 17.87], [-6.11, 2.74, 18.4], [-7.86, 4.56, 19.09], [-9.24, 0.91, 19.09], [-6.11, 6.39, 19.78], [-7.33, 5.47, 20.31], [0.0, 0.0, 20.31], [-8.55, 6.39, 20.84], [-5.35, 0.94, 21.54], [-6.81, 4.56, 21.53], [-8.41, 2.51, 22.06], [-4.82, 1.78, 22.81], [-7.29, 3.51, 22.65], [-6.01, 2.76, 23.26], [-7.98, 4.23, 23.92], [-9.19, 1.01, 24.07], [-6.32, 6.18, 24.55], [-7.54, 5.23, 25.07], [-0.06, 0.06, 25.22], [-8.89, 6.07, 25.38], [-7.11, 4.45, 26.43], [-4.2, 1.53, 49.92], [-3.22, 6.72, 50.71], [-3.93, 5.52, 48.44], [-3.25, 2.98, 48.23], [-3.98, 1.84, 46.17], [-3.16, 6.79, 46.25], [-3.94, 5.49, 44.12], [-3.25, 2.97, 44.12], [-3.98, 1.86, 42.04], [-3.14, 6.83, 42.04], [-3.94, 5.49, 39.95], [-3.25, 2.97, 39.95], [-3.98, 1.86, 37.86], [-3.14, 6.83, 37.86], [-3.94, 5.49, 35.78], [-3.25, 2.97, 35.78], [-3.98, 1.86, 33.69], [-3.14, 6.83, 33.69], [-3.88, 5.47, 31.59], [-3.25, 2.94, 31.63], [-3.97, 1.82, 29.57], [-3.07, 6.79, 29.49], [-3.94, 5.04, 27.75], [-3.56, 2.52, 27.32], [-7.45, 3.96, 49.92], [-6.47, 1.85, 50.71], [-7.18, 0.65, 48.44], [-6.5, 5.42, 48.23], [-7.24, 4.27, 46.17], [-6.41, 1.93, 46.25], [-7.2, 0.63, 44.12], [-6.51, 5.4, 44.12], [-7.23, 4.29, 42.04], [-6.4, 1.97, 42.04], [-7.2, 0.63, 39.95], [-6.51, 5.4, 39.95], [-7.23, 4.29, 37.86], [-6.4, 1.97, 37.86], [-7.2, 0.63, 35.78], [-6.51, 5.4, 35.78], [-7.23, 4.29, 33.69], [-6.4, 1.97, 33.69], [-7.23, 0.6, 31.61], [-6.48, 5.4, 31.66], [-7.3, 4.2, 29.69], [-6.4, 1.92, 29.54], [-6.81, 0.86, 27.18], [-6.52, 5.5, 27.83], [-0.94, 6.39, 49.92], [-9.73, 4.29, 50.71], [-0.67, 3.09, 48.44], [-9.76, 0.55, 48.23], [-0.72, 6.7, 46.17], [-9.67, 4.36, 46.25], [-0.68, 3.06, 44.12], [-9.76, 0.54, 44.12], [-0.72, 6.73, 42.04], [-9.66, 4.4, 42.04], [-0.68, 3.06, 39.95], [-9.76, 0.54, 39.95], [-0.72, 6.73, 37.86], [-9.66, 4.4, 37.86], [-0.68, 3.06, 35.78], [-9.76, 0.54, 35.78], [-0.72, 6.73, 33.69], [-9.66, 4.4, 33.69], [-0.69, 3.13, 31.56], [-0.01, 0.59, 31.57], [-0.63, 6.88, 29.38], [-9.7, 4.51, 29.46], [-1.11, 3.27, 27.5], [-9.51, 1.0, 27.35]], "relaxed_positions_A": [[-0.8, 0.76, 6.89], [-3.82, 2.74, 7.57], [-5.05, 1.63, 7.95], [-2.72, 3.28, 8.53], [-1.26, 2.75, 8.68], [-3.02, 4.59, 9.35], [-4.34, 1.02, 9.33], [-1.14, 6.36, 10.01], [-2.4, 5.53, 10.56], [-9.73, 0.05, 10.52], [-3.59, 6.47, 11.05], [-0.53, 0.91, 11.76], [-1.92, 4.55, 11.75], [-3.66, 2.74, 12.46], [0.0, 1.82, 12.98], [-2.44, 3.65, 12.98], [-1.22, 2.74, 13.51], [-2.97, 4.56, 14.2], [-4.36, 0.91, 14.2], [-1.22, 6.39, 14.9], [-2.44, 5.47, 15.43], [-4.89, 0.0, 15.43], [-3.66, 6.39, 15.95], [-0.53, 0.91, 16.65], [-1.92, 4.56, 16.65], [-3.66, 2.74, 17.34], [0.0, 1.82, 17.87], [-2.44, 3.65, 17.87], [-1.22, 2.74, 18.4], [-2.97, 4.56, 19.09], [-4.36, 0.91, 19.09], [-1.22, 6.39, 19.78], [-2.44, 5.47, 20.31], [-4.89, 0.0, 20.31], [-3.67, 6.38, 20.84], [-0.55, 0.85, 21.58], [-1.92, 4.54, 21.51], [-3.51, 2.65, 22.46], [-9.69, 1.8, 22.73], [-2.33, 3.69, 22.82], [-1.02, 2.85, 23.26], [-2.77, 4.7, 23.99], [-4.53, 0.78, 24.03], [-1.55, 6.99, 24.71], [-2.47, 5.74, 25.2], [-5.25, 7.21, 25.2], [-3.95, 6.29, 25.73], [-1.8, 5.08, 26.49], [-5.68, 0.76, 6.89], [-8.7, 2.74, 7.57], [-0.17, 1.63, 7.95], [-7.6, 3.28, 8.53], [-6.15, 2.75, 8.68], [-7.91, 4.59, 9.35], [-9.23, 1.02, 9.33], [-6.03, 6.36, 10.01], [-7.28, 5.53, 10.56], [-4.84, 0.05, 10.52], [-8.48, 6.47, 11.05], [-5.41, 0.91, 11.76], [-6.8, 4.55, 11.75], [-8.55, 2.74, 12.46], [-4.89, 1.82, 12.98], [-7.33, 3.65, 12.98], [-6.11, 2.74, 13.51], [-7.86, 4.56, 14.2], [-9.24, 0.91, 14.2], [-6.11, 6.39, 14.9], [-7.33, 5.47, 15.43], [0.0, 0.0, 15.43], [-8.55, 6.39, 15.95], [-5.41, 0.91, 16.65], [-6.8, 4.56, 16.65], [-8.55, 2.74, 17.34], [-4.89, 1.82, 17.87], [-7.33, 3.65, 17.87], [-6.11, 2.74, 18.4], [-7.86, 4.56, 19.09], [-9.24, 0.91, 19.09], [-6.11, 6.39, 19.78], [-7.33, 5.47, 20.31], [0.0, 0.0, 20.31], [-8.55, 6.39, 20.84], [-5.34, 0.95, 21.52], [-6.81, 4.55, 21.53], [-8.41, 2.51, 22.05], [-4.82, 1.78, 22.8], [-7.29, 3.51, 22.65], [-6.01, 2.76, 23.25], [-7.99, 4.22, 23.91], [-9.18, 1.0, 24.05], [-6.33, 6.17, 24.54], [-7.55, 5.23, 25.08], [-0.05, 0.07, 25.22], [-8.9, 6.06, 25.37], [-7.11, 4.44, 26.43], [-4.2, 1.52, 49.92], [-3.22, 6.72, 50.71], [-3.93, 5.52, 48.44], [-3.25, 2.98, 48.23], [-3.98, 1.83, 46.18], [-3.16, 6.79, 46.25], [-3.94, 5.49, 44.13], [-3.25, 2.97, 44.13], [-3.98, 1.86, 42.04], [-3.14, 6.83, 42.04], [-3.94, 5.49, 39.95], [-3.25, 2.97, 39.95], [-3.98, 1.86, 37.87], [-3.14, 6.83, 37.87], [-3.94, 5.49, 35.78], [-3.25, 2.97, 35.78], [-3.98, 1.86, 33.69], [-3.14, 6.83, 33.69], [-3.87, 5.48, 31.59], [-3.26, 2.94, 31.63], [-3.97, 1.82, 29.55], [-3.07, 6.8, 29.48], [-3.97, 5.03, 27.78], [-3.55, 2.53, 27.29], [-7.46, 3.96, 49.92], [-6.48, 1.85, 50.71], [-7.19, 0.65, 48.44], [-6.51, 5.41, 48.23], [-7.24, 4.27, 46.18], [-6.41, 1.93, 46.25], [-7.2, 0.62, 44.13], [-6.51, 5.4, 44.13], [-7.24, 4.29, 42.04], [-6.4, 1.96, 42.04], [-7.2, 0.62, 39.95], [-6.51, 5.4, 39.95], [-7.24, 4.29, 37.87], [-6.4, 1.96, 37.87], [-7.2, 0.62, 35.78], [-6.51, 5.4, 35.78], [-7.24, 4.29, 33.69], [-6.4, 1.96, 33.69], [-7.23, 0.59, 31.62], [-6.48, 5.39, 31.66], [-7.31, 4.18, 29.7], [-6.4, 1.9, 29.53], [-6.78, 0.88, 27.14], [-6.55, 5.5, 27.84], [-0.94, 6.39, 49.92], [-9.73, 4.28, 50.71], [-0.67, 3.08, 48.44], [-9.76, 0.55, 48.23], [-0.73, 6.7, 46.18], [-9.67, 4.36, 46.25], [-0.68, 3.06, 44.13], [-9.77, 0.53, 44.13], [-0.72, 6.72, 42.04], [-9.66, 4.4, 42.04], [-0.68, 3.06, 39.95], [-9.77, 0.53, 39.95], [-0.72, 6.72, 37.87], [-9.66, 4.4, 37.87], [-0.68, 3.06, 35.78], [-9.77, 0.53, 35.78], [-0.72, 6.72, 33.69], [-9.66, 4.4, 33.69], [-0.7, 3.12, 31.58], [-0.02, 0.58, 31.57], [-0.62, 6.87, 29.38], [-9.71, 4.49, 29.47], [-1.11, 3.27, 27.49], [-9.48, 1.01, 27.33]], "largest_force_eV_per_A": 0.078}, "notes_on_the_results": {"warnings": ["Alone, the slab of SiO₂ has states deep in its gap, as a face that isn't fully reconstructed does. Its bare levels, the dipole and the work may therefore be far from a real surface's, and so may the line-up where the crystals hardly bond.", "Alone, the slab of SiO₂ has rearranged, moving an atom of O by 2.1 Å. Its bare levels are that slab's, and the work is measured against it.", "The comparison with measurements had each search's own bare slabs and joined cell, so it doesn't test a work that is found this way."]}, "run_times": ["structure search with the learned potential PET-MAD and D3 (168 atoms): 401 s on 16 vCPUs (Intel Xeon).", "r²SCAN+rVV10 potentials and edges of a bulk crystal in our DFT code, 2 runs (4 to 6 atoms): 6 s each on 16 vCPUs (AMD EPYC).", "HSE06 band edges of a bulk crystal in our DFT code, 2 runs (4 to 6 atoms): 7 to 8 s each on 16 vCPUs (AMD EPYC).", "r²SCAN+rVV10 relaxation of a slab in our DFT code, 5 runs (72 to 168 atoms): 63 to 429 s each on 16 vCPUs (AMD EPYC).", "r²SCAN+rVV10 single point of a slab in our DFT code, 5 runs (72 to 168 atoms): 32 to 208 s each on 16 vCPUs (AMD EPYC).", "r²SCAN+rVV10 single point of the table's slab in our DFT code (96 atoms): 43 s on 16 vCPUs (Intel Xeon).", "r²SCAN+rVV10 single point of a slab in our DFT code, 2 runs (168 atoms): 181 to 200 s each on 16 vCPUs (Intel Xeon).", "r²SCAN+rVV10 single point of a slab in our DFT code, 2 runs (72 to 96 atoms): 86 to 87 s each on 8 vCPUs (Intel Xeon).", "potentials and band edges of a bulk crystal in our DFT code, in r²SCAN+rVV10, 2 runs (4 to 6 atoms): 8 to 9 s each on 16 vCPUs (AMD EPYC, Intel Xeon).", "search of a film's placings with the learned potential PET-MAD and D3 (168 atoms): 122 s on 16 vCPUs (AMD EPYC).", "r²SCAN+rVV10 relaxation of a slab in our DFT code (168 atoms): 197 s on 16 vCPUs (AMD EPYC).", "HSE06 band edges of SiO₂, at listed points and over the zone, in our DFT code (6 atoms): 9 s on 16 vCPUs (AMD EPYC).", "HSE06 band edges of InGaAs₂, at listed points and over the zone, in our DFT code (4 atoms): 11 s on 16 vCPUs (Intel Xeon)."]}